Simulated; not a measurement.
{"property": "structure and energy of a dislocation's core", "host": "BN", "host_structure": "zinc-blende", "dislocation": "Frank partial of interstitial type", "burgers_vector": "1/3⟨111⟩, 2.08 Å long", "line": "⟨110⟩", "fault_plane": "{111}", "form": "another bonding, which relaxed from the start '5/7 ring, with every atom fourfold' (rings as seen along the line)", "series": "The Frank partial of interstitial type by host and by form, and the dislocations of c-BN.", "cell": "A periodic cell of 312 atoms, 5.1 Å long along the line, has two straight dislocations of opposite sign, joined by a ribbon of extrinsic stacking fault. Each lies 13 Å from the nearest other, and the cell was strained to cancel its mean stress, except along the line. The two cores are chemically unlike, and can carry opposite charges, which shifts each one's electrostatic potential.", "method": "Plane-wave PAW DFT, at 0 K, with no vibrations or spin–orbit coupling. Every run has a cutoff of 330 eV (the middle of its fade, and below the program's default for many elements) and Gaussian smearing of 0.01 eV. r²SCAN relaxed the structures, at its own lattice. The values in HSE06 and a dielectric-dependent r²SCAN hybrid (22.4% exact exchange, which is 1/ε∞ in r²SCAN) are single points on those. Each supercell's energy follows the DFT code's search for lower electronic states, magnetic ones included. Forces are under 0.005 eV/Å on a 1×1×2 k-mesh that is shifted by a quarter step. The final energies and bands are on Γ-centred meshes, of 1×1×6 in r²SCAN, and 1×1×4 in HSE06 and the dielectric-dependent r²SCAN hybrid.", "search": "Classical potentials, fitted to other crystals of this sort or to this one, relaxed 7854 starts from elasticity, some after heating. DFT relaxed 3 of their low or well-known forms. The learned potential PET-MAD then relaxed 320 random leaps from the lowest, and DFT relaxed 1 of its other forms. Only neutral, stoichiometric cells of this period were tried.", "definition": "Energies are for each Å of one dislocation, as the mean of the two. The excess is over the same atoms in the perfect crystal, and depends on this cell. The core's energy is that less the array's anisotropic elastic energy and the fault's, such that a lone dipole of width d along x has 2 E_core + 2 K ln(d/b) + γd. So it depends on the choice of b as the core's radius. The excess volume is the cell's over the crystal's for the same atoms, at the crystal's length along the line. Forms are compared by the core's energy, with r²SCAN's elastic and fault energies in every method.", "known_errors": "This kind of calculation missed its check against measurements. Only 4 of 11 HSE06 level depths were within a factor of 1.5 (median error 61%), and those of partials in CdTe, ZnSe and GaN, which charge each other in these cells, were 680–850% too deep. r²SCAN matched 9 of 11 imaged forms, no better than guessing, missing AlN's edge and GaN's mixed core. Two spacings in CdTe were 1% and 11% too wide. Energies and bond lengths are unchecked. For the lowest forms of 12 partials and Lomer dislocations, a cell with 1.8 times the atoms changed the core's energy by 0.005 eV/Å (2%) on average, and the array's HSE06 gap by 0.05 eV (5%). Split and metallic cores can change several times as much. In 19 random cases, twice as many leaps from another seed found a lower form twice, by up to 0.015 eV/Å (4%), and once missed the first search's, by 0.07 eV/Å (12%). In 58 tests of r²SCAN, PBEsol and RPBE on small cells, these settings gave forces within 0.5% of those at 600 eV with the default cores.", "doubts": ["Some of these results are doubtful; see the notes after them."], "excess_energy_eV_per_ang": {"r²SCAN": 4.065, "HSE06": 4.142, "dielectric-dependent r²SCAN hybrid": 4.254}, "agreement": "They span 0.189 eV/Å, or 5% of their mean size.", "in_r²SCAN": {"core_energy_eV_per_ang": 3.322, "elastic_energy_eV_per_ang": 0.665, "prefactor_K_eV_per_ang": 1.013, "fault_energy_mJ_per_m2": 189, "excess_volume_ang3_per_ang": 2.3, "crystal": {"lattice_ang": {"a": 3.61}, "stiffness_GPa": {"C11": 824, "C12": 175, "C44": 468}}}, "forms": {"energy_over_r²SCAN's_lowest_form_eV_per_ang": {"a bonding that a classical potential proposed": {"r²SCAN": 0.0, "HSE06": 0.0, "dielectric-dependent r²SCAN hybrid": 0.0}, "another bonding, which relaxed from the start '5/7 ring, with every atom fourfold' (rings as seen along the line)": {"r²SCAN": 0.102, "HSE06": 0.101, "dielectric-dependent r²SCAN hybrid": 0.105}}, "agreement": "No method puts another form more than 0.005 eV/Å below r²SCAN's lowest."}, "Kohn_Sham_levels": {"about": "In eV above the perfect crystal's valence edge, as the potential at the atoms farthest from the cores places it, and at the mesh's k-points. Each lowest_empty_level includes any fall that r²SCAN finds on a mesh with 3×3 points across the line, which catches valleys away from Γ. They include the shifts from the array's strain and its fault. Where has_gap is false, bands overlap or are partly filled. bands has up to four filled and four empty ones that reach into the gap (in a magnetic cell each is one spin's), each as its lowest and highest level, its filling, and at its end nearest mid-gap its shares within 2.3 bonds of the B core and the N core (where an even spread gives 0.11).", "r²SCAN": {"crystal's_gap": 5.0, "highest_filled_level": 2.3, "lowest_empty_level": 2.47, "has_gap": false, "sum_of_the_moments'_sizes_muB": 0.32}, "HSE06": {"crystal's_gap": 5.79, "highest_filled_level": 2.49, "lowest_empty_level": 3.39, "has_gap": true, "sum_of_the_moments'_sizes_muB": 1.02, "bands": [[0.52, 1.95, 1.0, 0.0, 0.95], [0.57, 1.9, 1.0, 0.0, 0.95], [0.94, 2.49, 1.0, 0.96, 0.0], [0.96, 2.49, 1.0, 0.96, 0.0], [3.39, 3.88, 0.0, 0.96, 0.0], [3.39, 3.9, 0.0, 0.96, 0.0], [4.28, 5.44, 0.0, 0.0, 0.96], [4.28, 5.44, 0.0, 0.0, 0.97]]}, "dielectric-dependent r²SCAN hybrid": {"crystal's_gap": 6.68, "highest_filled_level": 2.49, "lowest_empty_level": 4.26, "has_gap": true, "sum_of_the_moments'_sizes_muB": 1.3}}, "structure_in_r²SCAN": {"about": "z is along the line, and y normal to {111}. The atoms nearest to a core are given as element, x, y and z in Å from its middle, and Löwdin charge in e (less the cell's mean). Atoms count as bonded within 1.2 times the crystal's bond, and like ones that share no unlike neighbour within 1.22 times their covalent radii's sum and 1.4 bonds (1.5 if both lack a neighbour). A core is named after the element of most of its oddly bonded atoms.", "cell_ang": [[13.35, -13.55, 0.03], [13.51, 13.55, -0.04], [0.0, 0.0, 5.11]], "B core": {"period_ang": 2.55, "in_5.11_ang_of_line": {"rings_of_3_4_5_or_7_atoms": {"5": 4}, "atoms_without_their_four_usual_neighbours": {"B bonded to 2 B and 2 N": 4, "B bonded to 3 N": 2, "N bonded to 3 B": 2}}, "shortest_and_longest_bonds_ang": {"B–N": [1.47, 1.7], "B–B": [1.64, 2.03]}, "least_and_greatest_bond_angle_deg": [88, 133], "least_and_greatest_Voronoi_volume_percent_over_the_crystal's": [-12.9, 23.4], "electron's_potential_energy_around_it_over_the_far_atoms'_eV": -0.01, "atoms": ["B 0.89 -0.77 2.11 0.14", "B 0.89 -0.77 4.67 0.14", "B -1.15 -0.66 0.26 0.41", "B -1.15 -0.66 2.82 0.41", "N -0.46 -1.29 1.62 -0.37", "N -0.46 -1.29 4.18 -0.37", "B 1.44 0.40 3.67 0.13", "B 1.44 0.40 1.12 0.13", "N -1.02 1.29 0.06 -0.41", "N -1.02 1.29 2.62 -0.41", "B 0.42 2.18 2.52 0.41", "B 0.42 2.18 5.08 0.41", "N 1.22 1.86 1.22 -0.36", "N 1.22 1.86 3.77 -0.36", "B -1.78 1.76 3.89 0.37", "B -1.78 1.76 1.33 0.37", "N 2.03 -1.78 2.40 -0.38", "N 2.03 -1.78 4.95 -0.38", "N -2.64 -1.04 2.73 -0.37", "N -2.64 -1.04 0.18 -0.37", "N 2.88 0.09 3.69 -0.36", "N 2.88 0.09 1.13 -0.36", "B -0.42 -2.91 1.45 0.39", "B -0.42 -2.91 4.00 0.39"]}, "N core": {"period_ang": 5.11, "in_5.11_ang_of_line": {"rings_of_3_4_5_or_7_atoms": {"5": 2, "7": 6}, "atoms_without_their_four_usual_neighbours": {"N bonded to 2 B and 1 N": 4}}, "shortest_and_longest_bonds_ang": {"B–N": [1.44, 1.79], "N–N": [1.31, 1.35]}, "least_and_greatest_bond_angle_deg": [91, 135], "least_and_greatest_Voronoi_volume_percent_over_the_crystal's": [-15.2, 16.0], "electron's_potential_energy_around_it_over_the_far_atoms'_eV": 0.05, "atoms": ["N -0.07 0.23 2.00 -0.07", "N 0.01 0.55 4.44 -0.26", "N -0.45 -0.53 3.77 -0.10", "N -0.58 -0.70 1.24 -0.21", "B 1.38 0.70 1.57 0.39", "B 1.41 0.82 4.12 0.38", "B -1.20 1.38 2.34 0.38", "B -1.16 1.42 4.86 0.37", "B -1.95 -0.38 3.71 0.37", "B -1.99 -0.41 1.15 0.36", "B -0.20 -2.05 3.84 0.37", "N 2.11 0.13 0.23 -0.38", "N 2.11 0.16 2.79 -0.38", "B -0.24 -2.11 1.28 0.36", "N -1.95 1.06 1.09 -0.37", "N -1.99 1.08 3.65 -0.36", "N 0.56 -2.43 2.57 -0.38", "N 0.57 -2.44 0.01 -0.38", "B 2.04 -1.62 0.09 0.40", "B 2.04 -1.63 2.65 0.40", "N -2.60 -0.92 5.00 -0.38", "N 1.31 2.43 1.37 -0.40", "N -2.60 -0.92 2.47 -0.38", "N 1.36 2.49 3.92 -0.39"]}}, "notes_on_the_results": {"doubts": ["In r²SCAN this cell has little or no gap, so its energy and structure may depend on the few k-points along the line, and a hybrid's gap or moments there can be false."]}, "run_times": ["r²SCAN relaxations of a clean dipole's atoms and cell, in the DFT code, 3 runs (312 atoms): 342 to 597 s each on 8 vCPUs (AMD EPYC).", "r²SCAN band edges of a clean dipole, in the DFT code, 2 runs (312 atoms): 32 to 37 s each on 16 vCPUs (AMD EPYC).", "r²SCAN band edges of a clean dipole, in the DFT code (312 atoms): 20 s on one H200.", "r²SCAN single point of a clean dipole, with a search for lower electronic states, in the DFT code (312 atoms): 356 s on 8 vCPUs (AMD EPYC).", "HSE06 single point of a clean dipole, with a search for lower electronic states, in the DFT code (312 atoms): 86 s on one H200.", "dielectric-dependent r²SCAN hybrid single point of a clean dipole, with a search for lower electronic states, in the DFT code (312 atoms): 94 s on one H100.", "r²SCAN relaxations of the stacking fault alone, in the DFT code (14 atoms): 16 s on 8 vCPUs (AMD EPYC).", "a search for other forms of the cores, with the learned potential PET-MAD, 2 runs (312 atoms): 577 to 1,040 s each on 16 vCPUs (AMD EPYC, Intel Xeon).", "r²SCAN single point of the perfect supercell, with a search for lower electronic states, in the DFT code (288 atoms): 103 s on 8 vCPUs (AMD EPYC).", "HSE06 single point of the perfect supercell, with a search for lower electronic states, in the DFT code (288 atoms): 18 s on one H200.", "dielectric-dependent r²SCAN hybrid single point of the perfect supercell, with a search for lower electronic states, in the DFT code (288 atoms): 24 s on one H200."]}